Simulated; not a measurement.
{"formula": "Ru2Sn3", "space_group": "Pcca", "property": "Bader charges", "method": {"name": "r²SCAN, with Bader's analysis of the density", "program": "our DFT code", "known_error": "In our tests on over 100 crystals, our DFT code's and VASP's mean charges of an element differed by 0.01 e in the median, and by about 0.3 e at most, in perchlorates, where our DFT code's match a calculation with all the electrons."}, "notes": ["Sites are numbered by element in the order of the structure's list, and are given only where an element's atoms differ by 0.05 e or more.", "A Bader charge is not an oxidation state: in a salt it's usually smaller, and in an alloy it also counts how the atoms share the space.", "Our own script averages the atoms' charges, and gives any maximum of the density on a bond between two like atoms of a non-metal or metalloid to those atoms.", "Electrons between the atoms, as in an electride, count as an atom's unless the density has a maximum there.", "The values leave out spin–orbit coupling."], "caution": "The crystal's structure or ground state is in some doubt; see the notes after the results.", "values": {"mean_charges_e": {"Ru": -0.64, "Sn": 0.42}, "charges_of_unlike_sites_e": {"Sn1": 0.49, "Sn2": 0.39}, "mean_basin_volumes_Å3": {"Ru": 19.0, "Sn": 19.2}}, "structure": {"cell": {"a": 6.187, "b": 6.203, "c": 9.974}, "sites": [["Ru", "4d", 0.25, 0, 0.0631], ["Ru", "4e", 0.25, 0.5, 0.1888], ["Sn", "4c", 0, 0.1552, 0.25], ["Sn", "8f", 0.0838, 0.3023, 0.9175]], "relaxed_in": "r²SCAN", "starting_structure": "a guess, made by putting other elements into another crystal's structure, and relaxing or resizing it with learned potentials"}, "ground_state": {"method": "r²SCAN", "program": "our DFT code", "energy_above_hull_meV_per_atom": 0, "magnetic_order": "none"}, "notes_on_the_results": {"notes": ["The remaining notes are on the crystal's structure and ground state.", "The ground state's bands, in r²SCAN, touch or overlap only slightly, and that functional can close a real gap.", "Spin–orbit coupling takes the ground state's density of states at the Fermi level from 0.04 to 0.00 per eV per atom."]}, "run_times": {"this_property": ["Our DFT code, r²SCAN single point with Bader charges (20 atoms, 240 k-points): 15 s on 16 vCPUs (AMD EPYC)."]}}